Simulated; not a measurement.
{"title": "Diffusion of I through PtAl₂, as an interstitial", "series": ["I in intermetallic compounds, between the sites", "Light impurities in PtAl₂, between the sites"], "method": "Plane-wave PAW DFT in VASP 6.6.1, in a neutral periodic cell of the ideal crystal, of fixed size, with no spin–orbit coupling. The supercells have no spin, though PBEsol tested the guest's main structures for a moment. The learned potentials PET-OMat-S 1.0 and PET-MAD-S 1.6 proposed structures and shaped the optimiser's steps, and give none of the values. r²SCAN relaxed them with quicker settings: a coarse 2×2×2 k-mesh, a smearing of 0.2 eV, a cutoff of 400 eV, and softer PAW datasets, some with fewer semicore shells. Those also gave the guest's force constants, by central differences with the host held still. Its final energies are single points at 500 eV, with the recommended or harder datasets, on a 5×5×5 mesh in the coarse mesh's density (Harris's energy), extrapolated from a smearing of 0.1 eV to none. For those each structure was given any symmetry that it had within 0.1 Å, and stretched to those datasets' lattice, which was relaxed at 800 eV. r²SCAN+rVV10, PBEsol and RPBE gave single points at those structures on the coarse mesh, stretched to each one's own lattice (for r²SCAN+rVV10 only to first order, by the pressure), and take r²SCAN's correction for the mesh and its force constants. Each relaxed its own gases and elements.", "search": "Between them the potentials found 54 forms and tried 221 paths. r²SCAN's runs on those that could matter numbered 80 for single points, 4 for relaxations and 3 for searches for saddles. Each new saddle that converged was followed down to its ends. Twenty random cases were searched again, harder and from another seed but with the same potentials. They gave no path that was over 0.02 eV (1%) lower. The guest may push out a host atom that stays near, but the crystal has no other defect. In a real film, grain boundaries are often much faster than the lattice.", "definitions": "A migration barrier is the highest saddle of the lowest path found on which the guest can travel without end in those directions, over its lowest form. Directions are on the conventional cell's three axes. The diffusivity is a lone interstitial's, from harmonic transition-state theory for each hop found, summed over the crystal's network of them. It counts only the guest's own vibrations, and leaves out the host's, tunnelling, recrossing, expansion, melting and changes of phase. The theory fails where a barrier is under a few kT, and an error of 0.1 eV is 0.75 decades at 400 °C. The activation energy and D₀ are those of the tangent to ln D against 1/kT. The permeability is the interstitials' steady flux times a film's thickness, with 1 bar of each named gas on one side and no guest on the other. It assumes a dilute solution, surfaces in equilibrium with the gases, and that no compound of the guest forms, so under a reactive gas it's only a coefficient, to be scaled down to the guest's real activity. A relaxation volume is the defect's swelling of the crystal at a fixed shape: the rise in the cell's pressure times its volume, over the bulk modulus for an even scaling of the perfect crystal. A free crystal's can differ much where the crystal is anisotropic or its atoms shift under pressure, and a small one even in sign. The strain energy is roughly what the even swelling would release, and hasn't been taken off.", "known_errors": "We found no sound measurement for this sort of guest and host, so these values are unchecked. In tests, a still finer mesh moved barriers by up to 0.04 eV (3%) in eight cases, harder datasets at 600 eV by up to 0.01 eV (1%) in six, and a self-consistent density by as much in five. The fine mesh's own correction can be 0.2 eV (about 10%), so the path that the coarse one chose may not be quite the lowest. The cell's size wasn't tested. Relaxation volumes come from the coarse mesh, and were up to 12% off for five interstitials, and probably about 20% for copper's vacancy, though one doubtful test gave 50%. A hop that seemed to lie well under the highest had only one single point, which can miss its top.", "doubts": ["Some of these results are doubtful; see the notes after them."], "host": {"name": "PtAl₂", "structure": "fluorite", "space_group": "Fm-3m (225)", "r²SCAN lattice constants, Å": [5.902, 5.902, 5.902], "r²SCAN bulk modulus, under a uniform stretch with no relaxation, GPa": 143, "supercell": "96 sites, about 12 Å or more from their images", "formation energy, eV per atom": {"r²SCAN": -0.98, "r²SCAN+rVV10": -0.95, "PBEsol": -0.87, "RPBE": -0.89}, "r²SCAN mean Bader charges, e": {"Pt": -3.83, "Al": 1.91}}, "traps": "In r²SCAN, the Al vacancy binds this guest by 1.59 eV. In r²SCAN, the Pt vacancy binds this guest by 2.74 eV. Such traps lower the effective diffusivity, but not the steady permeation by interstitials.", "values": {"migration barrier in all three dimensions, eV": {"static": {"r²SCAN": 2.62, "r²SCAN+rVV10": 2.6, "PBEsol": 2.44, "RPBE": 2.26}, "with zero-point energies": {"r²SCAN": 2.62, "r²SCAN+rVV10": 2.59, "PBEsol": 2.44, "RPBE": 2.26}}, "agreement": "r²SCAN, r²SCAN+rVV10, PBEsol and RPBE put the lowest static barrier from 2.26 to 2.62 eV, a spread of 14% of r²SCAN's value.", "diffusivity": {"log₁₀ D, with D in m²/s": {"100 °C": {"r²SCAN": -41.6, "r²SCAN+rVV10": -41.2, "PBEsol": -39.2, "RPBE": -36.7}, "400 °C": {"r²SCAN": -25.8, "r²SCAN+rVV10": -25.6, "PBEsol": -24.5, "RPBE": -23.1}, "800 °C": {"r²SCAN": -18.6, "r²SCAN+rVV10": -18.5, "PBEsol": -17.8, "RPBE": -16.9}}, "activation energy at 400 °C, eV": {"r²SCAN": 2.61, "r²SCAN+rVV10": 2.59, "PBEsol": 2.43, "RPBE": 2.25}, "log₁₀ D₀ at 400 °C, with D₀ in m²/s": {"r²SCAN": -6.3, "r²SCAN+rVV10": -6.3, "PBEsol": -6.3, "RPBE": -6.3}}, "log₁₀ of the permeability, in atoms m⁻¹ s⁻¹": {"under I₂": {"100 °C": {"r²SCAN": -48.2, "r²SCAN+rVV10": -44.6, "PBEsol": -38.8, "RPBE": -46.1}, "400 °C": {"r²SCAN": -18.5, "r²SCAN+rVV10": -16.5, "PBEsol": -13.3, "RPBE": -17.3}, "800 °C": {"r²SCAN": -4.7, "r²SCAN+rVV10": -3.5, "PBEsol": -1.5, "RPBE": -4.0}}, "under HI and H₂": {"100 °C": {"r²SCAN": -49.9, "r²SCAN+rVV10": -46.1, "PBEsol": -40.6, "RPBE": -47.3}, "400 °C": {"r²SCAN": -19.6, "r²SCAN+rVV10": -17.6, "PBEsol": -14.5, "RPBE": -18.2}, "800 °C": {"r²SCAN": -5.6, "r²SCAN+rVV10": -4.3, "PBEsol": -2.4, "RPBE": -4.7}}}}, "the lowest form, in r²SCAN": {"form": "The guest is on a site of Pt, 0.39 Å from its centre. An atom of Pt (3.4 Å from the guest) lies off the sites, or shares one.", "guest's nearest atoms' distances, Å": {"Al": [2.84, 2.84, 2.84, 2.84, 3.09, 3.09, 3.09, 3.09], "Pt": [3.38]}, "guest's Bader charge, e": -1.11, "guest's Bader volume, Å³": 34.2, "quanta of the guest's vibrations, meV": [12, 12, 14], "relaxation volume, Å³": 27.9, "strain energy of the fixed cell, eV": 0.21, "atoms around the guest (x y z from it, Å)": "Al -1.75 -1.75 1.39; Al -1.75 1.75 1.39; Al 1.75 -1.75 1.39; Al 1.75 1.75 1.39; Al -1.66 -1.66 -2.01; Al -1.66 1.66 -2.01; Al 1.66 -1.66 -2.01; Al 1.66 1.66 -2.01; Pt 0.00 0.00 -3.38"}, "the highest saddle for travel in all three dimensions, in r²SCAN": {"on a hop in which": "the guest moves 1.63 Å", "form": "The guest lies 1.55 Å from the nearest site, which is one of Al. Sites with no atom of their own within 0.7 Å: Al (1.5 Å from the guest), Al (1.5 Å from the guest). An atom of Al (3.5 Å from the guest) lies off the sites, or shares one. An atom of Al (3.5 Å from the guest) lies off the sites, or shares one.", "guest's nearest atoms' distances, Å": {"Pt": [2.62, 2.62, 3.35, 3.35], "Al": [3.06, 3.06, 3.2, 3.2]}, "guest's Bader charge, e": -0.17, "guest's Bader volume, Å³": 27.5, "quanta of the guest's vibrations across the path, meV": [8, 22], "relaxation volume, Å³": 22.4, "strain energy of the fixed cell, eV": 0.14, "atoms around the guest (x y z from it, Å)": "Pt -1.44 -0.23 -2.18; Pt 2.18 0.23 1.44; Al 0.39 -1.48 2.65; Al -2.65 1.48 -0.39; Al 0.29 1.47 2.82; Al -2.82 -1.47 -0.29; Pt -1.14 -2.98 1.04; Pt -1.04 2.98 1.14; Al -1.01 -2.87 -1.69; Al 1.69 2.87 1.01"}, "path": {"about": "These hops can be repeated without end, with any steps between forms that differ by under 0.35 Å, which are taken to have no barrier and aren't listed. Energies here are r²SCAN's with the quicker settings, which can be 0.1 eV or more off, over form A, which is the lowest. A form with no energy wasn't fully relaxed in DFT, and its shape may be a learned potential's.", "forms": {"A": {"energy, eV": 0.0, "form": "The guest is on a site of Pt, 0.39 Å from its centre. An atom of Pt (3.4 Å from the guest) lies off the sites, or shares one.", "guest's nearest atoms' distances, Å": {"Al": [2.84, 2.84, 2.84, 2.84, 3.09, 3.09, 3.09, 3.09], "Pt": [3.38]}}, "B": {"energy, eV": 1.82, "form": "The guest is on a site of Al, 0.26 Å from its centre. An atom of Al (3.0 Å from the guest) lies off the sites, or shares one.", "guest's nearest atoms' distances, Å": {"Pt": [2.61, 2.75, 2.75, 2.75], "Al": [2.98, 2.98, 2.98, 2.98, 3.27, 3.27, 3.27]}}, "C": {"energy, eV": null, "form": "The guest lies 0.7 Å from the nearest site, which is one of Al. Site with no atom of its own within 0.7 Å: Al (2.3 Å from the guest). An atom of Al (3.2 Å from the guest) lies off the sites, or shares one. An atom of Al (3.9 Å from the guest) lies off the sites, or shares one.", "guest's nearest atoms' distances, Å": {"Pt": [2.61, 2.68, 2.96, 2.98], "Al": [2.99, 3.0, 3.15, 3.3, 3.31]}}}, "hops": [{"from": "A", "to": "B", "top, eV": null, "note": "No saddle was shown to join these forms. The path is a learned potential's or a straight one, which DFT checked only by single points."}, {"from": "B", "to": "C", "in which": "an atom of Al moves 2.04 Å", "top, eV": 2.55}, {"from": "C", "to": "C", "in which": "the guest moves 1.63 Å", "top, eV": 2.82}, {"from": "C", "to": "B", "in which": "an atom of Al moves 2.04 Å", "top, eV": 2.55}, {"from": "B", "to": "A", "top, eV": null, "note": "No saddle was shown to join these forms. The path is a learned potential's or a straight one, which DFT checked only by single points."}]}, "notes_on_the_results": {"doubts": ["In the lowest interstitial at least one of the host's atoms has left its own site, which may take a high barrier. The values assume that such an atom stays near, though it may go off altogether and leave the guest with a vacancy. By the quicker settings, the guest in the undisturbed crystal lies about 3.6 eV higher, and would have a higher solution energy, a stronger binding to vacancies and perhaps a lower barrier, by up to that much."]}, "run_times": ["a perfect crystal, relaxed in r²SCAN in VASP, 4 runs (1 to 3 atoms): 50 to 246 s each on 32 vCPUs (AMD EPYC).", "a perfect crystal, relaxed in PBEsol in VASP, 3 runs (1 to 3 atoms): 27 to 56 s each on 32 vCPUs (AMD EPYC).", "a perfect crystal, relaxed in RPBE in VASP, 3 runs (1 to 3 atoms): 27 to 145 s each on 32 vCPUs (AMD EPYC).", "a perfect crystal, relaxed in r²SCAN+rVV10 in VASP, 3 runs (1 to 3 atoms): 52 to 120 s each on 32 vCPUs (AMD EPYC).", "a reference gas, relaxed in r²SCAN in VASP, with its vibrations, 3 runs (2 atoms): 191 to 381 s each on 16 vCPUs (AMD EPYC, Intel Xeon).", "a reference gas, relaxed in PBEsol in VASP, with its vibrations, 3 runs (2 atoms): 65 to 195 s each on 16 vCPUs (AMD EPYC).", "a reference gas, relaxed in RPBE in VASP, with its vibrations, 3 runs (2 atoms): 65 to 102 s each on 16 vCPUs (AMD EPYC).", "a reference gas, relaxed in r²SCAN+rVV10 in VASP, with its vibrations, 3 runs (2 atoms): 435 to 550 s each on 16 vCPUs (AMD EPYC, Intel Xeon).", "single points in r²SCAN and r²SCAN+rVV10 in VASP, with Bader charges by critic2, and r²SCAN's levels on the fine mesh, 3 runs (96 to 97 atoms): 1,025 to 2,592 s each on 32 vCPUs (AMD EPYC, Intel Xeon).", "a PBEsol single point in VASP, on the coarse mesh, 3 runs (96 to 97 atoms): 284 to 326 s each on 16 vCPUs (AMD EPYC).", "a RPBE single point in VASP, on the coarse mesh, 3 runs (96 to 97 atoms): 304 to 538 s each on 16 vCPUs (AMD EPYC, Intel Xeon).", "a search for forms and paths with the learned potential PET-OMat-S 1.0, which only proposes structures (97 atoms): 2,568 s on 8 vCPUs (AMD EPYC).", "a search for forms and paths with the learned potential PET-MAD-S 1.6, which only proposes structures (97 atoms): 788 s on 8 vCPUs (Intel Xeon).", "the choice of the next runs, with any further paths from the learned potential PET-OMat-S 1.0, 10 runs: 6 to 20 s each on 4 vCPUs (AMD EPYC).", "a r²SCAN single point in VASP, to screen a proposed structure, 80 runs (97 atoms): 174 to 1,117 s each on 16 vCPUs (AMD EPYC, Intel Xeon).", "a r²SCAN relaxation in VASP, with the guest's force constants, 4 runs (97 atoms): 849 to 1,669 s each on 32 vCPUs (AMD EPYC).", "a r²SCAN search for a saddle in VASP, with the guest's force constants and a descent to its ends, 3 runs (97 atoms): 1,486 to 4,816 s each on 32 vCPUs (AMD EPYC, Intel Xeon).", "PBEsol single points in VASP, with and without spin, 2 runs (97 atoms): 672 to 748 s each on 16 vCPUs (AMD EPYC)."]}